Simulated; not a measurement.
{"material": "R-3 CaSnO₃(10-14) on R-3m SrCN₂(01-12)", "family": "junctions of semiconductors and insulators", "design": {"substrate": "SrCN2", "film": "CaSnO3 R-3", "fit": 1}, "method": "One abrupt interface between two stoichiometric slabs in vacuum, at 0 K, with the film strained to the substrate. Indices are on the axes of each space group's standard setting. Each crystal was relaxed beforehand in r²SCAN+rVV10 in VASP. The learned potential PET-MAD ranked its faces and endings, and with D3 chose the arrangement, and but for magnetic metals and some other magnets set the film's thinning and inner displacements and each slab's far face, which DFT holds as they are. r²SCAN+rVV10 in our DFT code (PAW, 480 eV, dipole correction) relaxed up to 6 Å on each side of the interface, and the same atoms of each slab alone, for up to three pairs of endings. The values are those of the pair with the highest work of separation less the cost of its two cuts, which is the potential's less what the bare slabs gain in DFT. Band edges are those of the unstrained bulk crystals in HSE06, plus any spin–orbit shift from r²SCAN in VASP, lined up by the atoms' potentials in each slab's middle, and followed to the interface along any field there.", "check_against_measurements": {"summary": "The valence offsets were compared with published measurements on 103 pairs, whatever face was measured, and the conduction offsets on 40, many of them derived from measured gaps. They were 0.91 and 0.93 eV off (root mean square). Half of the valence offsets were within 0.38 eV, but 19 missed by over 1 eV, and the worst by 3.9 eV. Sorted afterwards, those with a face that is said to be made neutral by a partly filled plane, or with a warning of a field, did no better than predicting no change, and those with a gap of over 6 eV were about 1.2 eV off. The work and the dipole are unchecked. About a fifth of the library was added after this comparison: most of its magnets, ordered alloys and semimetals, every crystal of over 24 atoms, and those with Pr, Nd or a noble gas.", "properties": {"valence offset": {"bar": "missed, with a mean error in a change of 0.92 eV, against a bar of 0.35 and 1.76 for predicting no change", "least_change_taken_as_resolved": "0.95 eV"}, "conduction offset": {"bar": "missed, with a mean error in a change of 0.70 eV, against a bar of 0.35 and 1.42 for predicting no change", "least_change_taken_as_resolved": "0.95 eV"}}}, "known_limit": "Our DFT code often warns that a k-mesh, which is shifted off Γ, lacks the crystal's symmetry. For 107 bulk crystals with that warning, the HSE06 gaps were within 0.1 eV of VASP's. Its effect on the slabs is untested.", "warnings": ["Nothing tests how far the two crystals would react in time, or whether this interface could be grown. Other faces, endings or oxygen contents can give very different values."], "substrate": {"formula": "SrCN2", "space_group": "R-3m", "lattice_lengths_A": [3.952, 3.952, 15.122], "face": "(01-12)", "cells_in_the_ending": 1, "outer_planes_before_relaxing": "N, SrC at 0.5 Å, N at 1.0 Å", "on_the_relaxed_bare_face": "each element's outermost atom lies at a depth of 0.0 Å for N, 0.4 Å for C and 0.4 Å for Sr", "hse06_gap_eV": 4.41, "r2scan_rvv10_gap_without_spin_orbit_coupling_eV": 3.46, "spin_orbit_coupling_included": true, "bare_ionisation_energy_eV": 5.08, "bare_electron_affinity_eV": 0.68}, "film": {"formula": "CaSnO3", "space_group": "R-3", "lattice_lengths_A": [5.504, 5.504, 15.254], "face": "(10-14)", "cells_in_the_ending": 1, "outer_planes_before_relaxing": "O, SnO₂ at 0.8 Å, Ca at 1.1 Å, CaSn at 1.5 Å", "on_the_relaxed_bare_face": "each element's outermost atom lies at a depth of 0.0 Å for O, 1.0 Å for Sn and 1.1 Å for Ca", "note": "The lattice lengths are the unstrained crystal's, and the bare levels the strained film's.", "hse06_gap_eV": 4.8, "r2scan_rvv10_gap_without_spin_orbit_coupling_eV": 3.74, "spin_orbit_coupling_included": true, "bare_ionisation_energy_eV": 7.97, "bare_electron_affinity_eV": 3.17}, "fit": "1 cell of CaSnO₃(10-14) on 2 of SrCN₂(01-12), with [1-210] along [01-1-1], in 43.7 Å² and 118 atoms; the film is strained by +0.5% and −2.9% in the plane and +1.1% along its normal", "values": {"valence_offset_eV": -1.32, "conduction_offset_eV": -0.93, "work_of_separation_J_per_m2": 1.13, "shortest_distance_across_A": 2.3, "interface_dipole_eV": 1.57, "alignment": "staggered (type II), with the lower conduction edge in CaSnO₃ and the higher valence edge in SrCN₂"}, "standard_errors": {}, "definitions": {"valence_offset_eV": "The film's valence edge less the substrate's.", "conduction_offset_eV": "The film's conduction edge less the substrate's.", "work_of_separation_J_per_m2": "The energy to part the interface into two relaxed slabs, with the film still strained.", "shortest_distance_across_A": "The shortest distance between an atom of the substrate and one of the film.", "interface_dipole_eV": "How far joining raises the film's levels against the substrate's, from where a common vacuum level puts them."}, "search": ["the learned potential PET-MAD, with D3's dispersion, relaxed 32 placings, and has a work of separation of 1.17 J/m² for this one", "SrCN₂ ends, before relaxing and in one cell of its face, in N, SrC at 0.5 Å, N at 1.0 Å", "CaSnO₃ ends, before relaxing and in one cell of its face, in O, SnO₂ at 0.8 Å, Ca at 1.1 Å, CaSn at 1.5 Å"], "other_endings": [], "bonding": "shortest distance across 2.30 Å (Sn–N, the film's atom first); contacts within 1.17 times their covalent radii and 0.7 Å of both atoms' shortest: Sn–N 2.3 per nm² at 2.30 Å, O–Sr 4.6 per nm² at 2.36–2.51 Å, Ca–N 2.3 per nm² at 2.54 Å", "structure": {"cell_A": [[0.0, 5.533, 0.0], [-7.904, 0.0, 0.0], [0.0, 0.0, 51.84]], "symbols": "N Sr C N N Sr C N N Sr C N N Sr C N N Sr C N N Sr C N N Sr C N N Sr C N N Sr C N N Sr C N N Sr C N N Sr C N O O O Sn Ca Ca Sn O O O O O O Sn Ca Ca Sn O O O O O O Sn Ca Ca Sn O O O O O O Sn Ca Ca Sn O O O O O O Sn Ca Ca Sn O O O O O O Sn Ca Ca Sn O O O O O O Sn Ca Ca Sn O O O", "substrate_atoms": 48, "positions_from_the_learned_potential_A": [[-7.9, 2.3, 6.73], [-1.97, 3.84, 7.12], [-3.95, 1.14, 7.08], [-3.95, 5.49, 7.46], [-1.98, 3.76, 9.69], [-3.95, 5.4, 10.12], [-1.98, 2.62, 10.16], [-1.98, 1.5, 10.64], [-0.0, 5.19, 12.76], [-1.98, 1.3, 13.26], [-3.95, 4.07, 13.26], [-3.95, 2.94, 13.77], [-1.98, 1.07, 15.87], [-3.95, 2.71, 16.38], [-1.98, 5.48, 16.38], [-1.98, 4.35, 16.89], [-7.9, 2.5, 19.0], [-1.97, 4.15, 19.48], [-3.96, 1.38, 19.49], [-3.95, 0.25, 19.98], [-1.94, 3.89, 22.06], [-3.96, 0.12, 22.58], [-1.97, 2.86, 22.71], [-1.98, 1.76, 23.28], [-3.95, 2.3, 6.73], [-5.93, 3.84, 7.12], [-7.9, 1.14, 7.08], [-7.9, 5.49, 7.46], [-5.93, 3.76, 9.69], [-7.9, 5.4, 10.12], [-5.93, 2.62, 10.16], [-5.93, 1.5, 10.64], [-3.95, 5.19, 12.76], [-5.93, 1.3, 13.26], [0.0, 4.07, 13.26], [-7.9, 2.94, 13.77], [-5.93, 1.07, 15.87], [0.0, 2.71, 16.38], [-5.93, 5.48, 16.38], [-5.93, 4.35, 16.89], [-3.96, 2.51, 19.01], [-5.94, 4.14, 19.54], [-0.0, 1.39, 19.51], [-0.01, 0.27, 20.03], [-5.96, 3.98, 22.26], [-0.05, 0.13, 22.65], [-5.96, 2.84, 22.74], [-5.98, 1.71, 23.21], [-0.82, 0.06, 45.11], [-3.48, 4.32, 44.53], [-7.64, 2.96, 44.46], [-1.54, 3.97, 44.15], [-5.66, 3.91, 44.01], [-3.71, 0.94, 43.76], [-0.11, 1.16, 43.6], [-1.94, 2.16, 43.23], [-6.04, 0.52, 43.38], [-1.03, 5.07, 42.5], [-4.84, 2.78, 42.23], [-7.64, 1.82, 41.59], [-3.92, 0.16, 41.54], [-5.76, 1.15, 41.29], [-1.95, 1.16, 41.02], [-0.23, 3.89, 40.77], [-4.34, 3.9, 40.59], [-6.17, 4.9, 40.35], [-2.45, 3.23, 40.24], [-5.28, 2.27, 39.62], [-1.2, 0.01, 39.22], [-4.04, 4.59, 38.58], [-0.3, 2.92, 38.51], [-2.14, 3.91, 38.26], [-6.24, 3.92, 38.05], [-4.53, 1.13, 37.78], [-0.72, 1.14, 37.57], [-2.56, 2.13, 37.32], [-6.74, 0.46, 37.25], [-1.66, 5.04, 36.61], [-5.49, 2.78, 36.21], [-0.42, 1.82, 35.57], [-4.59, 0.16, 35.5], [-6.43, 1.14, 35.25], [-2.63, 1.15, 35.04], [-0.91, 3.9, 34.76], [-5.01, 3.91, 34.56], [-6.85, 4.9, 34.31], [-3.12, 3.23, 34.24], [-5.95, 2.27, 33.6], [-1.88, 0.01, 33.2], [-4.71, 4.59, 32.56], [-0.98, 2.92, 32.48], [-2.82, 3.91, 32.24], [-6.92, 3.92, 32.03], [-5.2, 1.13, 31.75], [-1.4, 1.14, 31.55], [-3.24, 2.13, 31.3], [-7.41, 0.46, 31.23], [-2.34, 5.04, 30.59], [-6.17, 2.78, 30.18], [-1.09, 1.81, 29.55], [-5.27, 0.16, 29.47], [-7.1, 1.14, 29.23], [-3.29, 1.13, 28.95], [-1.6, 3.88, 28.82], [-5.67, 3.9, 28.55], [-7.53, 4.87, 28.34], [-3.78, 3.25, 28.29], [-6.61, 2.26, 27.57], [-2.43, 5.47, 27.21], [-5.4, 4.57, 26.52], [-1.61, 2.84, 26.48], [-3.46, 3.87, 26.28], [-7.69, 4.02, 26.2], [-5.9, 1.12, 25.68], [-2.08, 1.1, 25.47], [-3.92, 2.07, 25.52], [-0.18, 0.41, 25.15], [-3.08, 5.0, 24.66]], "relaxed_positions_A": [[-7.9, 2.3, 6.73], [-1.97, 3.84, 7.12], [-3.95, 1.14, 7.08], [-3.95, 5.49, 7.46], [-1.98, 3.76, 9.69], [-3.95, 5.4, 10.12], [-1.98, 2.62, 10.16], [-1.98, 1.5, 10.64], [0.0, 5.19, 12.76], [-1.98, 1.3, 13.26], [-3.95, 4.07, 13.26], [-3.95, 2.94, 13.77], [-1.98, 1.07, 15.87], [-3.95, 2.71, 16.38], [-1.98, 5.48, 16.38], [-1.98, 4.35, 16.89], [-7.9, 2.51, 18.99], [-1.97, 4.15, 19.47], [-3.96, 1.38, 19.48], [-3.95, 0.25, 19.96], [-1.95, 3.89, 22.03], [-3.96, 0.11, 22.57], [-1.96, 2.85, 22.67], [-1.97, 1.76, 23.27], [-3.95, 2.3, 6.73], [-5.93, 3.84, 7.12], [-7.9, 1.14, 7.08], [-7.9, 5.49, 7.46], [-5.93, 3.76, 9.69], [-7.9, 5.4, 10.12], [-5.93, 2.62, 10.16], [-5.93, 1.5, 10.64], [-3.95, 5.19, 12.76], [-5.93, 1.3, 13.26], [0.0, 4.07, 13.26], [-7.9, 2.94, 13.77], [-5.93, 1.07, 15.87], [0.0, 2.71, 16.38], [-5.93, 5.48, 16.38], [-5.93, 4.35, 16.89], [-3.96, 2.51, 19.0], [-5.94, 4.14, 19.53], [-0.0, 1.39, 19.5], [-0.01, 0.27, 20.02], [-5.96, 3.97, 22.24], [-0.06, 0.12, 22.64], [-5.97, 2.83, 22.72], [-5.99, 1.7, 23.19], [-0.82, 0.06, 45.09], [-3.48, 4.31, 44.51], [-7.64, 2.95, 44.44], [-1.54, 3.96, 44.13], [-5.65, 3.9, 43.99], [-3.7, 0.93, 43.74], [-0.11, 1.15, 43.58], [-1.94, 2.15, 43.21], [-6.04, 0.51, 43.36], [-1.02, 5.07, 42.48], [-4.84, 2.77, 42.21], [-7.63, 1.81, 41.57], [-3.92, 0.15, 41.52], [-5.75, 1.14, 41.27], [-1.94, 1.15, 41.0], [-0.23, 3.88, 40.75], [-4.33, 3.89, 40.56], [-6.16, 4.89, 40.33], [-2.45, 3.22, 40.22], [-5.28, 2.26, 39.6], [-1.2, 0.0, 39.2], [-4.03, 4.58, 38.56], [-0.3, 2.92, 38.49], [-2.14, 3.9, 38.24], [-6.24, 3.91, 38.03], [-4.52, 1.12, 37.76], [-0.72, 1.13, 37.55], [-2.56, 2.12, 37.3], [-6.73, 0.45, 37.23], [-1.66, 5.03, 36.59], [-5.49, 2.77, 36.19], [-0.42, 1.81, 35.55], [-4.59, 0.15, 35.47], [-6.43, 1.13, 35.23], [-2.63, 1.14, 35.02], [-0.91, 3.89, 34.74], [-5.01, 3.9, 34.54], [-6.85, 4.89, 34.29], [-3.12, 3.22, 34.22], [-5.95, 2.26, 33.58], [-1.88, 0.0, 33.17], [-4.71, 4.58, 32.54], [-0.98, 2.92, 32.46], [-2.82, 3.9, 32.21], [-6.92, 3.91, 32.01], [-5.2, 1.12, 31.73], [-1.39, 1.13, 31.53], [-3.24, 2.12, 31.28], [-7.41, 0.45, 31.2], [-2.34, 5.03, 30.57], [-6.17, 2.77, 30.16], [-1.08, 1.8, 29.53], [-5.26, 0.15, 29.44], [-7.1, 1.13, 29.21], [-3.28, 1.12, 28.94], [-1.59, 3.87, 28.8], [-5.67, 3.89, 28.53], [-7.52, 4.86, 28.32], [-3.78, 3.25, 28.26], [-6.61, 2.25, 27.55], [-2.43, 5.46, 27.18], [-5.4, 4.56, 26.5], [-1.61, 2.83, 26.46], [-3.45, 3.86, 26.25], [-7.69, 4.01, 26.19], [-5.89, 1.11, 25.66], [-2.08, 1.09, 25.46], [-3.91, 2.05, 25.5], [-0.18, 0.39, 25.13], [-3.07, 5.0, 24.65]], "largest_force_eV_per_A": 0.068}, "run_times": ["structure search with the learned potential PET-MAD and D3 (118 atoms): 512 s on 16 vCPUs (AMD EPYC).", "r²SCAN+rVV10 potentials and edges of a bulk crystal in our DFT code, 2 runs (4 to 10 atoms): 6 to 8 s each on 16 vCPUs (AMD EPYC).", "HSE06 band edges of a bulk crystal in our DFT code, 2 runs (4 to 10 atoms): 6 to 25 s each on 16 vCPUs (AMD EPYC, Intel Xeon).", "r²SCAN+rVV10 relaxation of a slab in our DFT code, 3 runs (48 to 118 atoms): 50 to 178 s each on 16 vCPUs (AMD EPYC).", "r²SCAN+rVV10 single point of a slab in our DFT code, 3 runs (48 to 118 atoms): 25 to 195 s each on 16 vCPUs (AMD EPYC, Intel Xeon)."]}